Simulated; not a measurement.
{"property": "nucleation of a metal on a surface: a small cluster, flat against heaped", "metal": "Pd", "atoms": 5, "substrate": "monolayer 1T-HfS₂", "series": ["Pd clusters on monolayer 1T-HfS₂, by the number of atoms", "Clusters of 5 atoms on monolayer 1T-HfS₂, by the metal", "Clusters of 5 Pd atoms, by the substrate"], "slab": "It's one free-standing layer. Its cell has 48 atoms.", "method": "Plane-wave PAW DFT, with a dipole correction, a 2×2 k-mesh and 0.03 eV of Gaussian smearing, from which the energies are extrapolated to none. r²SCAN+rVV10 (cutoff 450 eV) chose the structures. PBEsol (420 eV) and rev-vdW-DF2 (420 eV) relaxed those again wherever they give a value, with no wider search. Each of these has its own lattice constant. In the DFT code each final energy had a search for lower electronic states with collinear spins, which doesn't try every magnetic order. There is no spin–orbit, zero-point or thermal term, and no vibrations were calculated. The free atom is in each method's lowest state, which needn't be the real atom's.", "search": "The learned potentials PET-MAD-S v1.6.0 and PET-OMat-S v1.0.0 (with D3) and a third one relaxed 490 random, grown and altered starts, and any that split or came within 4.3 Å of its periodic image was dropped. r²SCAN+rVV10 at 450 eV on a 1×1 k-mesh shifted off Γ began to relax 26 of their low structures, and went on with 9, of which 2 had the full settings. A potential also chose some of the relaxations' steps, but every structure here ends on DFT's own forces (at most 0.06 eV/Å, or 0.08 in the other relaxed methods).", "definitions": "A cluster is heaped if an atom sits on top of others, or stands over 1.2 Å above one and clearly further from the slab, so an upright one counts. Any other is called flat, and can be tilted, puckered or even three-dimensional. Either may be a saddle. One under which a bond of the slab has parted counts apart, as reacted. Reactions, alloying and defects weren't searched for. But for their difference, the energies are of the lower of flat and heaped, and a positive binding is a gain.", "known_errors": "This method missed our own marks against measurements. In r²SCAN+rVV10, dimers' binding on metals had a median error of 47% (0.09 eV; always guessing the measured median gives 34%), too strong in 6 of 14, with the right sign in 10 of 11 changes over 0.1 eV. Lone atoms' binding, nearly all on metals, had a median error of 26% (0.53 eV; always guessing the measured median gives 15%), too strong in 21 of 26, with the right sign in 48 of 62 changes over 0.1 eV. Whether the flat cluster of six is the lower gave the observed wetting in 50 of 59 pairs, and wrongly said 'wets' in 9 and 'does not wet' in 0, while guessing that metals alone are wetted gets 50. No nitride, silica or passivated face was among these. A search of twice the effort from another seed, on 25 random pairs of this sort, ended over 0.1 eV lower for 8 of 129 structures and as much higher for 1 (by at most 1.2 eV, or 11% of that one's binding against free atoms). It found 6 forms that the first hadn't, and missed 3. With a denser mesh (and a metal one layer thicker) or a wider sheet, the binding per atom of 12 clusters of four against free atoms moved by at most 0.09 eV (2%). Heaped less flat moved by at most 0.11 eV (10% of its mean size), but for one case whose new search missed the lowest heap, by 2.0 eV.", "doubts": ["Bulk Pd is magnetic in r²SCAN+rVV10, which the real metal isn't.", "Some of these results are doubtful; see the notes after them."], "energies_eV": {"heaped less flat, for the whole cluster (positive if flat is lower)": {"r²SCAN+rVV10": 1.19, "PBEsol": 1.44, "rev-vdW-DF2": 1.13}, "binding per atom, against lone adatoms": {"r²SCAN+rVV10": -0.22, "PBEsol": -0.32, "rev-vdW-DF2": -0.23}, "binding of the last atom, against a lone adatom": {"r²SCAN+rVV10": -0.07, "PBEsol": -0.18, "rev-vdW-DF2": -0.06}, "energy per atom over the bulk metal": {"r²SCAN+rVV10": 0.99, "PBEsol": 0.72, "rev-vdW-DF2": 0.85}, "binding per atom, against free atoms": {"r²SCAN+rVV10": 3.45, "PBEsol": 3.72, "rev-vdW-DF2": 3.17}, "binding against two clusters, of 3 and 2 atoms": {"r²SCAN+rVV10": 0.0, "PBEsol": -0.05, "rev-vdW-DF2": 0.0}}, "agreement_on_the_sign": {"heaped less flat, for the whole cluster (positive if flat is lower)": "all 3 methods agree", "binding per atom, against lone adatoms": "all 3 methods agree"}, "structures_in_r²SCAN+rVV10": {"surface_cell_ang": [[14.53, 0.0], [7.27, 12.59]], "flat": {"shape": "planar", "raised_atoms": 0, "distances_between_neighbours_ang": [2.69, 2.69, 2.71, 2.71], "each_atom's_nearest_in_the_slab_ang": ["S 2.35, S 2.37, S 2.42", "S 2.31, S 2.43", "S 2.31, S 2.43", "S 2.35, S 2.37, S 2.42", "S 2.33, S 2.33"], "heights_over_the_clean_slab's_highest_atom_but_H_ang": [0.78, 1.43, 1.43, 0.78, 0.94], "largest_move_of_a_slab_atom_but_H_ang": 0.4, "bader_charge_e": -0.01, "atoms'_Hirshfeld_moments_muB": [0.0, 0.0, 0.0, 0.0, 0.0], "moment_of_the_cell_muB": 0.0, "highest_filled_and_lowest_empty_level_on_the_mesh_from_the_vacuum_eV": [-4.97, -4.36], "binding_within_the_cluster_lifted_off_and_frozen_eV": 6.13, "binding_of_that_frozen_cluster_to_the_slab_eV": 11.11, "distance_to_its_periodic_image_ang": 7.1, "atoms_from_its_middle_ang": ["Pd 3.74 -0.67 -0.29", "Pd 1.80 1.10 0.36", "Pd -1.80 1.10 0.36", "Pd -3.74 -0.67 -0.29", "Pd 0.00 -0.85 -0.14"], "nearest_slab_atoms_ang": ["S 0.00 1.81 -0.91", "S 1.88 -1.99 -0.90", "S -1.88 -1.99 -0.90", "S -5.62 -1.84 -1.10", "S 5.62 -1.84 -1.10", "S -3.79 1.67 -0.90", "S 3.79 1.67 -0.90", "Hf 1.82 0.37 -2.21", "Hf -1.82 0.37 -2.21", "Hf -5.45 0.38 -2.40", "Hf 5.45 0.38 -2.40", "Hf 0.00 -2.78 -2.47", "Hf 3.66 -2.76 -2.51", "Hf -3.66 -2.76 -2.51"]}, "heaped": {"shape": "three-dimensional", "raised_atoms": 1, "distances_between_neighbours_ang": [2.61, 2.62, 2.67, 2.74, 2.75, 2.8], "each_atom's_nearest_in_the_slab_ang": ["S 2.30, S 2.33", "S 2.30, S 2.41", "S 2.29, S 2.39", "S 2.35, S 2.37, S 2.41", "S 3.34"], "heights_over_the_clean_slab's_highest_atom_but_H_ang": [0.92, 1.42, 1.39, 0.8, 3.19], "largest_move_of_a_slab_atom_but_H_ang": 0.35, "bader_charge_e": 0.03, "atoms'_Hirshfeld_moments_muB": [0.0, 0.0, 0.0, 0.0, 0.0], "moment_of_the_cell_muB": 0.0, "highest_filled_and_lowest_empty_level_on_the_mesh_from_the_vacuum_eV": [-4.91, -4.43], "binding_within_the_cluster_lifted_off_and_frozen_eV": 8.08, "binding_of_that_frozen_cluster_to_the_slab_eV": 7.97, "distance_to_its_periodic_image_ang": 9.2, "atoms_from_its_middle_ang": ["Pd 0.77 -1.15 -0.63", "Pd -1.04 0.92 -0.12", "Pd 2.53 0.90 -0.15", "Pd -3.01 -0.90 -0.74", "Pd 0.75 0.24 1.65"], "nearest_slab_atoms_ang": ["S 0.75 1.54 -1.43", "S -1.13 -2.22 -1.35", "S 2.73 -2.10 -1.47", "S -4.91 -2.05 -1.51", "S 4.50 1.28 -1.46", "S -3.05 1.43 -1.36", "Hf -1.08 0.11 -2.69", "Hf 2.53 0.13 -2.76", "Hf -4.73 0.15 -2.85", "Hf 0.74 -3.01 -2.91", "Hf -2.94 -3.00 -2.94"]}}, "lone_adatom": {"binding_against_the_free_atom_eV": {"r²SCAN+rVV10": 3.67, "PBEsol": 4.04, "rev-vdW-DF2": 3.4}, "in_r²SCAN+rVV10": {"each_atom's_nearest_in_the_slab_ang": ["S 2.35, S 2.35, S 2.35"], "heights_over_the_clean_slab's_highest_atom_but_H_ang": [0.69], "largest_move_of_a_slab_atom_but_H_ang": 0.19, "bader_charge_e": 0.02, "atoms'_Hirshfeld_moments_muB": [0.0], "moment_of_the_cell_muB": 0.0, "highest_filled_and_lowest_empty_level_on_the_mesh_from_the_vacuum_eV": [-6.26, -4.9]}}, "free_atom's_unpaired_electrons": {"r²SCAN+rVV10": 0.0, "PBEsol": 0.0, "rev-vdW-DF2": 0.0, "HSE06+D3(BJ)": 0.0}, "bulk_metal_cohesive_energy_eV": {"r²SCAN+rVV10": 4.44, "PBEsol": 4.44, "rev-vdW-DF2": 4.02}, "clean_slab_in_r²SCAN+rVV10": {"band_edges_from_the_vacuum_on_a_3x3_mesh_through_Gamma_eV": [-6.71, -5.08]}, "other_runs": "Those of the lone adatom, the clean slab and the other references are in this pair's record of two atoms, and each smaller cluster's in its own.", "notes_on_the_results": {"doubts": ["With 2 Pd a reacted structure lies lower in r²SCAN+rVV10, so the intact ones that the energies use are only metastable."]}, "run_times": ["relaxations with a learned potential, and not DFT, 5 runs (53 atoms): 1 to 22 s each on one shared H100.", "search for a cluster's structures on the learned potential PET-MAD-S v1.6.0 (53 atoms): 238 s on 8 vCPUs (Intel Xeon).", "search for a cluster's structures on the learned potential PET-OMat-S v1.0.0 (53 atoms): 276 s on 8 vCPUs (AMD EPYC).", "r²SCAN+rVV10 points of a first look at a cluster, in the DFT code, 10 runs (53 atoms): 11 to 22 s each on one H100.", "r²SCAN+rVV10 points of a first look at a cluster (first steps chosen on PET-OMat-S v1.0.0, corrected to them), in the DFT code, 9 runs (53 atoms): 17 to 38 s each on one H100.", "r²SCAN+rVV10 points of a first look at a cluster (first steps chosen on PET-MAD-S v1.6.0, corrected to them), in the DFT code, 7 runs (53 atoms): 18 to 33 s each on one H100.", "r²SCAN+rVV10 points that relax a cluster (first steps chosen on PET-MAD-S v1.6.0, corrected to them), in the DFT code, 2 runs (53 atoms): 24 to 31 s each on one H100.", "r²SCAN+rVV10 points that relax a cluster (first steps chosen on PET-OMat-S v1.0.0, corrected to them), in the DFT code, 5 runs (53 atoms): 15 to 43 s each on one H100.", "r²SCAN+rVV10 points that relax a cluster, in the DFT code, 2 runs (53 atoms): 8 to 12 s each on one H100.", "r²SCAN+rVV10 points that relax a cluster, with the search for lower states (first steps chosen on PET-MAD-S v1.6.0, corrected to them), in the DFT code (53 atoms): 37 s on one H100.", "r²SCAN+rVV10 points that relax a cluster, with the search for lower states (first steps chosen on PET-OMat-S v1.0.0, corrected to them), in the DFT code (53 atoms): 35 s on one H100.", "PBEsol points that relax a cluster, with the search for lower states (first steps chosen on PET-MAD-S v1.6.0, corrected to them), in the DFT code (53 atoms): 24 s on one H100.", "rev-vdW-DF2 points that relax a cluster, with the search for lower states (first steps chosen on PET-MAD-S v1.6.0, corrected to them), in the DFT code (53 atoms): 47 s on one H100.", "r²SCAN+rVV10 single points of a cluster lifted off its slab, with the search for lower states, in the DFT code, 2 runs (5 atoms): 13 to 23 s each on one H100.", "PBEsol points that relax a cluster, with the search for lower states (first steps chosen on PET-OMat-S v1.0.0, corrected to them), in the DFT code (53 atoms): 29 s on one H100.", "rev-vdW-DF2 points that relax a cluster, with the search for lower states (first steps chosen on PET-OMat-S v1.0.0, corrected to them), in the DFT code (53 atoms): 47 s on one H100."]}